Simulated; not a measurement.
{"property": "nucleation of a metal on a surface: a small cluster, flat against heaped", "metal": "Zn", "atoms": 2, "substrate": "Ru(0001), with a full layer of H in fcc hollows", "series": ["Zn clusters on Ru(0001), with a full layer of H in fcc hollows, by the number of atoms", "Clusters of 2 atoms on Ru(0001), with a full layer of H in fcc hollows, by the metal", "Clusters of 2 Zn atoms, by the substrate"], "slab": "The slab was cut from the bulk crystal, with 4 atomic layers. The lowest 2 are held at the bulk's places. Its cell has 80 atoms.", "method": "Plane-wave PAW DFT, with a dipole correction, a 3×3 k-mesh and 0.15 eV of Gaussian smearing, from which the energies are extrapolated to none. r²SCAN+rVV10 (cutoff 510 eV) chose the structures. RPBE (510 eV) and PBEsol (510 eV) relaxed those again wherever they give a value, with no wider search. All are on r²SCAN+rVV10's lattice. In the DFT code each final energy had a search for lower electronic states with collinear spins, which doesn't try every magnetic order. There is no spin–orbit, zero-point or thermal term, and no vibrations were calculated. The free atom is in each method's lowest state, which needn't be the real atom's.", "search": "The learned potentials PET-MAD-S v1.6.0 and PET-OMat-S v1.0.0 (with D3) and a third one relaxed 350 random, grown and altered starts, and any that split or came within 4.3 Å of its periodic image was dropped. r²SCAN+rVV10 at 450 eV on a 2×2 k-mesh shifted off Γ began to relax 14 of their low structures, and went on with 4, of which 3 had the full settings. A potential also chose some of the relaxations' steps, but every structure here ends on DFT's own forces (at most 0.06 eV/Å, or 0.08 in the other relaxed methods).", "definitions": "A cluster is heaped if an atom sits on top of others, or stands over 1.2 Å above one and clearly further from the slab, so an upright one counts. Any other is called flat, and can be tilted, puckered or even three-dimensional. Either may be a saddle. One under which a bond of the slab has parted counts apart, as reacted. Reactions, alloying and defects weren't searched for. But for their difference, the energies are of the lower of flat and heaped, and a positive binding is a gain.", "known_errors": "This method missed our own marks against measurements. In r²SCAN+rVV10, dimers' binding on metals had a median error of 47% (0.09 eV; always guessing the measured median gives 34%), too strong in 6 of 14, with the right sign in 10 of 11 changes over 0.1 eV. Lone atoms' binding, nearly all on metals, had a median error of 26% (0.53 eV; always guessing the measured median gives 15%), too strong in 21 of 26, with the right sign in 48 of 62 changes over 0.1 eV. Whether the flat cluster of six is the lower gave the observed wetting in 50 of 59 pairs, and wrongly said 'wets' in 9 and 'does not wet' in 0, while guessing that metals alone are wetted gets 50. No nitride, silica or passivated face was among these. A search of twice the effort from another seed, on 25 random pairs of this sort, ended over 0.1 eV lower for 8 of 129 structures and as much higher for 1 (by at most 1.2 eV, or 11% of that one's binding against free atoms). It found 6 forms that the first hadn't, and missed 3. With a denser mesh (and a metal one layer thicker) or a wider sheet, the binding per atom of 12 clusters of four against free atoms moved by at most 0.09 eV (2%). Heaped less flat moved by at most 0.11 eV (10% of its mean size), but for one case whose new search missed the lowest heap, by 2.0 eV.", "energies_eV": {"heaped less flat, for the whole cluster (positive if flat is lower)": {"r²SCAN+rVV10": 0.52, "RPBE": 0.02}, "binding per atom, against lone adatoms": {"r²SCAN+rVV10": 0.35}, "binding of the last atom, against a lone adatom": {"r²SCAN+rVV10": 0.69}, "energy per atom over the bulk metal": {"r²SCAN+rVV10": 0.64, "RPBE": 0.55}, "binding per atom, against free atoms": {"r²SCAN+rVV10": 1.05, "RPBE": 0.19}}, "agreement_on_the_sign": {"heaped less flat, for the whole cluster (positive if flat is lower)": "too close to tell, as a value is within 0.05 eV of zero"}, "changes_of_form": ["In PBEsol the flat cluster reacted with the surface."], "structures_in_r²SCAN+rVV10": {"surface_cell_ang": [[10.79, 0.0], [-5.39, 9.34]], "flat": {"shape": "a line", "raised_atoms": 0, "distances_between_neighbours_ang": [2.4], "each_atom's_nearest_in_the_slab_ang": ["H 2.03, H 2.04, H 2.25, Ru 2.65, Ru 2.67, Ru 2.73", "H 2.04, H 2.05, H 2.24, Ru 2.65, Ru 2.67, Ru 2.74"], "heights_over_the_clean_slab's_highest_atom_but_H_ang": [2.19, 2.19], "largest_move_of_a_slab_atom_but_H_ang": 0.06, "bader_charge_e": 0.72, "atoms'_Hirshfeld_moments_muB": [0.0, 0.0], "moment_of_the_cell_muB": 0.0, "work_function_eV": 4.58, "binding_within_the_cluster_lifted_off_and_frozen_eV": -0.14, "binding_of_that_frozen_cluster_to_the_slab_eV": 2.24, "distance_to_its_periodic_image_ang": 8.4, "atoms_from_its_middle_ang": ["Zn 1.20 0.00 0.00", "Zn -1.20 0.00 0.00"], "nearest_slab_atoms_ang": ["H 2.72 0.79 -1.09", "H -2.73 0.79 -1.09", "H 1.42 -1.68 -1.14", "H -1.43 -1.68 -1.14", "H -0.01 1.62 -1.00", "Ru -1.35 1.55 -2.15", "Ru 1.34 1.55 -2.15", "Ru -0.01 -0.83 -2.23", "Ru 2.70 -0.80 -2.14", "Ru -2.71 -0.80 -2.14", "H -1.43 3.10 -1.16", "H 1.41 3.10 -1.16"]}, "heaped": {"shape": "a line", "raised_atoms": 1, "distances_between_neighbours_ang": [2.41], "each_atom's_nearest_in_the_slab_ang": ["H 3.80", "H 1.95, H 1.95, H 1.95, Ru 2.60, Ru 2.60, Ru 2.60"], "heights_over_the_clean_slab's_highest_atom_but_H_ang": [4.48, 2.07], "largest_move_of_a_slab_atom_but_H_ang": 0.04, "bader_charge_e": 0.6, "atoms'_Hirshfeld_moments_muB": [0.0, 0.0], "moment_of_the_cell_muB": 0.0, "work_function_eV": 3.82, "binding_within_the_cluster_lifted_off_and_frozen_eV": -0.12, "binding_of_that_frozen_cluster_to_the_slab_eV": 1.7, "distance_to_its_periodic_image_ang": 10.8, "atoms_from_its_middle_ang": ["Zn -0.02 0.01 1.21", "Zn 0.02 -0.01 -1.21"], "nearest_slab_atoms_ang": ["H 1.45 0.82 -2.23", "H 0.02 -1.67 -2.23", "H -1.42 0.82 -2.23", "Ru 1.40 -0.81 -3.26", "Ru 0.02 1.58 -3.26", "Ru -1.37 -0.81 -3.26", "H 2.71 -1.57 -2.22", "H 0.02 3.09 -2.22", "H -2.67 -1.56 -2.22"]}}, "lone_adatom": {"binding_against_the_free_atom_eV": {"r²SCAN+rVV10": 0.7, "PBEsol": 0.69}, "in_r²SCAN+rVV10": {"each_atom's_nearest_in_the_slab_ang": ["H 1.98, H 1.98, H 1.98, Ru 2.61, Ru 2.61, Ru 2.61"], "heights_over_the_clean_slab's_highest_atom_but_H_ang": [2.09], "largest_move_of_a_slab_atom_but_H_ang": 0.05, "bader_charge_e": 0.46, "atoms'_Hirshfeld_moments_muB": [0.0], "moment_of_the_cell_muB": 0.0, "work_function_eV": 4.58}}, "free_atom's_unpaired_electrons": {"r²SCAN+rVV10": 0.0, "RPBE": 0.0, "PBEsol": 0.0}, "bulk_metal_cohesive_energy_eV": {"r²SCAN+rVV10": 1.69, "RPBE": 0.74, "PBEsol": 1.58}, "clean_slab_in_r²SCAN+rVV10": {"work_function_eV": 5.06}, "run_times": ["relaxations with a learned potential, and not DFT, 6 runs (81 to 82 atoms): 1 to 11 s each on one shared H100.", "search for a cluster's structures on the learned potential PET-MAD-S v1.6.0, 2 runs (81 to 82 atoms): 93 to 360 s each on 8 vCPUs (AMD EPYC, Intel Xeon).", "search for a cluster's structures on the learned potential PET-OMat-S v1.0.0, 2 runs (81 to 82 atoms): 81 to 205 s each on 8 vCPUs (AMD EPYC).", "r²SCAN+rVV10 points of a first look at a cluster, in the DFT code, 10 runs (81 to 82 atoms): 10 to 18 s each on one H100.", "r²SCAN+rVV10 points of a first look at a cluster (first steps chosen on PET-MAD-S v1.6.0, corrected to them), in the DFT code, 6 runs (81 to 82 atoms): 17 to 26 s each on one H100.", "r²SCAN+rVV10 points of a first look at a cluster (first steps chosen on PET-OMat-S v1.0.0, corrected to them), in the DFT code, 5 runs (81 to 82 atoms): 16 to 19 s each on one H100.", "r²SCAN+rVV10 points that relax a cluster, with the search for lower states (first steps chosen on PET-OMat-S v1.0.0, corrected to them), in the DFT code, 2 runs (82 atoms): 43 to 51 s each on one H100.", "r²SCAN+rVV10 points that relax a cluster, with the search for lower states (first steps chosen on PET-MAD-S v1.6.0, corrected to them), in the DFT code, 2 runs (81 to 82 atoms): 48 to 61 s each on one H100.", "RPBE points that relax a cluster, with the search for lower states (first steps chosen on PET-OMat-S v1.0.0, corrected to them), in the DFT code (82 atoms): 32 s on one H100.", "PBEsol points that relax a cluster, with the search for lower states (first steps chosen on PET-OMat-S v1.0.0, corrected to them), in the DFT code (82 atoms): 31 s on one H100.", "r²SCAN+rVV10 single points of a cluster lifted off its slab, with the search for lower states, in the DFT code, 2 runs (2 atoms): 9 s each on one H100.", "RPBE points that relax a cluster, with the search for lower states (first steps chosen on PET-MAD-S v1.6.0, corrected to them), in the DFT code, 2 runs (81 to 82 atoms): 37 to 48 s each on one H100.", "PBEsol points that relax a cluster, with the search for lower states (first steps chosen on PET-MAD-S v1.6.0, corrected to them), in the DFT code, 2 runs (81 to 82 atoms): 32 to 40 s each on one H100.", "r²SCAN+rVV10 relaxation of a clean slab (80 atoms): 507 s on 16 vCPUs (AMD EPYC).", "test of whether clusters break a slab's bonds, on the learned potential PET-MAD-S v1.6.0 (84 atoms): 96 s on 4 vCPUs (Intel Xeon).", "test of whether clusters break a slab's bonds, on the learned potential PET-OMat-S v1.0.0 (84 atoms): 100 s on 4 vCPUs (AMD EPYC).", "drawing of a cluster's random starts, 14 runs (81 to 86 atoms): 2 to 4 s each on 4 vCPUs (AMD EPYC, Intel Xeon).", "r²SCAN+rVV10 points that relax a cluster (first steps chosen on PET-OMat-S v1.0.0, corrected to them), in the DFT code (81 atoms): 16 s on one H100.", "r²SCAN+rVV10 points that relax a cluster, with the search for lower states, in the DFT code (81 atoms): 48 s on one H100.", "RPBE relaxation of a clean slab, 2 runs (80 atoms): 26 to 483 s each on 16 vCPUs (AMD EPYC).", "PBEsol relaxation of a clean slab, 2 runs (80 atoms): 29 to 568 s each on 16 vCPUs (AMD EPYC).", "r²SCAN+rVV10 single point of a clean slab, with the search for lower states, in the DFT code (80 atoms): 492 s on 16 vCPUs (AMD EPYC).", "r²SCAN+rVV10 states of a free atom in the DFT code (1 atoms): 29 s on 8 vCPUs (AMD EPYC).", "r²SCAN+rVV10 relaxation of a bulk metal in the DFT code (2 atoms): 12 s on 8 vCPUs (AMD EPYC).", "RPBE single point of a clean slab, with the search for lower states, in the DFT code (80 atoms): 256 s on 16 vCPUs (AMD EPYC).", "RPBE states of a free atom in the DFT code (1 atoms): 15 s on 8 vCPUs (AMD EPYC).", "RPBE relaxation of a bulk metal in the DFT code (2 atoms): 10 s on 8 vCPUs (AMD EPYC).", "PBEsol single point of a clean slab, with the search for lower states, in the DFT code (80 atoms): 253 s on 16 vCPUs (AMD EPYC).", "PBEsol states of a free atom in the DFT code (1 atoms): 13 s on 8 vCPUs (AMD EPYC).", "PBEsol relaxation of a bulk metal in the DFT code (2 atoms): 9 s on 8 vCPUs (AMD EPYC)."]}